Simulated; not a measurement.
{"series": "Ta at the Σ5 (310)[001] symmetric tilt boundary of bcc metals", "what_changes": "the host", "about": "These values are gathered from the members' own records, and the series may have further members that aren't given here. A pair of members is compared in the methods that have both. The methods disagree on it if two put it in opposite orders, each by more than any stated margin, and it's otherwise too close to tell if one is within that margin. Signs are counted likewise. A percentage is null where the mean size is within the margin. Agreement between methods doesn't show that they're right.", "quantities": [{"quantity": "segregation energy, in eV: the guest's lowest form at the boundary less its lowest in the bulk, so negative where it's bound", "methods_and_checks": ["r²SCAN relaxations, from a learned potential's search, with the other methods as single points on those structures, scaled to their own lattices. They're at 0 K, with one guest in a small periodic cell. In our tests on 14 cases in metals, twice the area moved the lowest segregation energy by 0.04 eV on average (6% of the mean size, and at most 0.20 eV), and the change in the work of separation by 0.05 eV on average (5% of the mean size, and at most 0.39 eV). Harder searches on other potentials found a form over 0.05 eV lower, in the bulk or at the boundary, in none of 40 random cases, and on the faces in 1 of 40. This sort missed its lab check, of segregation energies in metals. Differences between guests' enthalpies in one metal were off by 0.43 eV, or 139% of their measured size. The median of three of our higher-energy boundaries stood for a polycrystal. Ours is the lowest site's energy at 0 K, while a measurement is made hot, and averages over many sites."], "members": [{"member": "Mo", "r²SCAN": 0.03, "PBEsol": 0.01, "RPBE": 0.01}, {"member": "W", "r²SCAN": -0.12, "PBEsol": -0.12, "RPBE": -0.12}], "agreement": {"margin": 0.05, "all methods": {"on_each_member's_sign": {"agree": 1, "disagree": 0, "too_close_to_tell": 1}, "on_each_pair's_order": {"agree": 1, "disagree": 0}}, "PBEsol against r²SCAN": {"on_each_member's_sign": {"agree": 1, "disagree": 0, "too_close_to_tell": 1}, "on_each_pair's_order": {"agree": 1, "disagree": 0}, "mean_difference": -0.01, "mean_absolute_difference_as_percent_of_the_mean_size": 13.3, "mean_absolute_difference_in_changes_between_members_as_percent_of_their_mean_size": 13.3}, "RPBE against r²SCAN": {"on_each_member's_sign": {"agree": 1, "disagree": 0, "too_close_to_tell": 1}, "on_each_pair's_order": {"agree": 1, "disagree": 0}, "mean_difference": -0.01, "mean_absolute_difference_as_percent_of_the_mean_size": 13.3, "mean_absolute_difference_in_changes_between_members_as_percent_of_their_mean_size": 13.3}}}, {"quantity": "change in the ideal work of separation, in eV for each guest, when the boundary is parted into two free faces, with the guest in its lowest form on or just under either face", "methods_and_checks": ["r²SCAN relaxations, from a learned potential's search, with the other methods as single points on those structures, scaled to their own lattices. They're at 0 K, with one guest in a small periodic cell. In our tests on 14 cases in metals, twice the area moved the lowest segregation energy by 0.04 eV on average (6% of the mean size, and at most 0.20 eV), and the change in the work of separation by 0.05 eV on average (5% of the mean size, and at most 0.39 eV). Harder searches on other potentials found a form over 0.05 eV lower, in the bulk or at the boundary, in none of 40 random cases, and on the faces in 1 of 40. This sort passed its lab check, of the sign of a guest's effect on cohesion in metals. Most of those measurements are loose, and the size of the change is unchecked."], "members": [{"member": "Mo", "r²SCAN": -0.02, "PBEsol": 0.0, "RPBE": -0.01}, {"member": "W", "r²SCAN": -0.24, "PBEsol": -0.23, "RPBE": -0.19}], "agreement": {"margin": 0.05, "all methods": {"on_each_member's_sign": {"agree": 1, "disagree": 0, "too_close_to_tell": 1}, "on_each_pair's_order": {"agree": 1, "disagree": 0}}, "PBEsol against r²SCAN": {"on_each_member's_sign": {"agree": 1, "disagree": 0, "too_close_to_tell": 1}, "on_each_pair's_order": {"agree": 1, "disagree": 0}, "mean_difference": 0.015, "mean_absolute_difference_as_percent_of_the_mean_size": 11.5, "mean_absolute_difference_in_changes_between_members_as_percent_of_their_mean_size": 4.5}, "RPBE against r²SCAN": {"on_each_member's_sign": {"agree": 1, "disagree": 0, "too_close_to_tell": 1}, "on_each_pair's_order": {"agree": 1, "disagree": 0}, "mean_difference": 0.03, "mean_absolute_difference_as_percent_of_the_mean_size": 23.1, "mean_absolute_difference_in_changes_between_members_as_percent_of_their_mean_size": 18.2}}}]}